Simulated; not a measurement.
{"series": "Diffusion of Cl in place of Cu, with one Cu vacancy, along grain boundaries of CuAl2 (θ phase)", "what_changes": "the boundary", "about": "These values are gathered from the members' own records, and the series may have further members that aren't given here. A pair of members is compared in the methods that have both. The methods disagree on it if two put it in opposite orders, each by more than any stated margin, and it's otherwise too close to tell if one is within that margin. Signs are counted likewise. A percentage is null where the mean size is within the margin. Agreement between methods doesn't show that they're right.", "quantities": [{"quantity": "migration barrier in the easiest direction, in eV", "methods_and_checks": ["r²SCAN forms and saddles in the DFT code, from a learned potential's search, with the other methods as single points on those structures, scaled to their own lattices. They're at 0 K, with one defect in a small periodic cell. Each migration barrier counts from the lowest state in its own cell, so a boundary that binds the mover can have a higher one than the crystal and still carry more. A migration barrier leaves out the cost of forming the defect. Antisites weren't sought beside a guest, while one of the host's own defects stands for any small group that was found with that atom less or more. Too few measurements could be compared to pass or fail our migration barriers in conducting compounds. The mean error of r²SCAN was 1.56 eV for 3 loosely measured activation energies of guests in films of TiN (205% of their size, with all of ours too high). Such measurements disagree widely, and a film may have open gaps between its grains."], "members": [{"member": "(101)[010] symmetric tilt boundary", "note": "At the boundary its lowest form is Al on Cu and an empty site of Cu, which in r²SCAN is 0.81 eV under the lowest listed one with no antisite. In the perfect crystal its lowest form is Al on Cu and an empty site of Cu. For Cl in place of Cu, with one Cu vacancy, at the boundary: its lowest form has an atom on another element's site, and might come apart. Such forms weren't sought systematically, so other cells may have one that was missed. In r²SCAN, at the relaxations' settings, it lies 0.80 eV under the lowest relaxed form with none, from which its barriers would be that much lower. The relaxed hops of its routes don't pass that form, so its barriers assume equilibrium between the forms, and leaving it may take more. For Cl in place of Cu, with one Cu vacancy, at the boundary: its route along [010] passes a form with an atom on another element's site, and such routes weren't sought systematically. At the boundary a lone Cu vacancy's lowest route passes through antisites in r²SCAN. Those weren't sought systematically beside the guest, so the guest's barrier may be too high, and its values don't compare with that vacancy's.", "r²SCAN": 2.46, "PBEsol": 2.43, "RPBE": 2.13}, {"member": "(112)[1-10] symmetric tilt boundary", "note": "In the perfect crystal its lowest form is Al on Cu and an empty site of Cu. For Cl in place of Cu, with one Cu vacancy, at the boundary: its route along [1-10] passes a form with an atom on another element's site, and such routes weren't sought systematically. At the boundary a lone Cu vacancy's lowest route passes through antisites in r²SCAN. Those weren't sought systematically beside the guest, so the guest's barrier may be too high, and its values don't compare with that vacancy's.", "r²SCAN": 2.54, "PBEsol": 2.52, "RPBE": 2.21}, {"member": "Σ5 (310)[001] symmetric tilt boundary", "note": "In the perfect crystal its lowest form is Al on Cu and an empty site of Cu. At the boundary a lone Cu vacancy's lowest route passes through antisites in r²SCAN. Those weren't sought systematically beside the guest, so the guest's barrier may be too high, and its values don't compare with that vacancy's.", "r²SCAN": 1.65, "PBEsol": 1.54, "RPBE": 1.37}, {"member": "(211) twin boundary", "note": "At the boundary its lowest form is Al on Cu and an empty site of Cu, which in r²SCAN is 1.59 eV under the lowest listed one with no antisite. In the perfect crystal its lowest form is Al on Cu and an empty site of Cu. For Cl in place of Cu, with one Cu vacancy, at the boundary: its lowest form has an atom on another element's site, and might come apart. Such forms weren't sought systematically, so other cells may have one that was missed. In r²SCAN, at the relaxations' settings, it lies 0.32 eV under the lowest relaxed form with none, from which its barriers would be that much lower. For Cl in place of Cu, with one Cu vacancy, at the boundary: its route along [01-1] passes a form with an atom on another element's site, and such routes weren't sought systematically. For Cl in place of Cu, with one Cu vacancy, at the boundary: its highest hop along [01-1] moves 5 atoms at once, by 8.8 Å in all, in a cell only 8.4 Å wide, so its barrier may depend on that width. At the boundary a lone Cu vacancy's lowest route passes through antisites in r²SCAN. Those weren't sought systematically beside the guest, so the guest's barrier may be too high, and its values don't compare with that vacancy's.", "r²SCAN": 1.71, "PBEsol": 1.7, "RPBE": 1.45}], "agreement": {"margin": 0.05, "all methods": {"on_each_member's_sign": {"agree": 4, "disagree": 0}, "on_each_pair's_order": {"agree": 6, "disagree": 0}}, "PBEsol against r²SCAN": {"on_each_member's_sign": {"agree": 4, "disagree": 0}, "on_each_pair's_order": {"agree": 6, "disagree": 0}, "mean_difference": -0.0425, "mean_absolute_difference_as_percent_of_the_mean_size": 2.0, "mean_absolute_difference_in_changes_between_members_as_percent_of_their_mean_size": 9.1}, "RPBE against r²SCAN": {"on_each_member's_sign": {"agree": 4, "disagree": 0}, "on_each_pair's_order": {"agree": 6, "disagree": 0}, "mean_difference": -0.3, "mean_absolute_difference_as_percent_of_the_mean_size": 14.4, "mean_absolute_difference_in_changes_between_members_as_percent_of_their_mean_size": 7.6}}}, {"quantity": "segregation energy of the lowest state, in eV (negative where it's bound)"}, {"quantity": "migration barrier in the easiest direction less the perfect crystal's, in eV", "methods_and_checks": ["r²SCAN forms and saddles in the DFT code, from a learned potential's search, with the other methods as single points on those structures, scaled to their own lattices. They're at 0 K, with one defect in a small periodic cell. Each migration barrier counts from the lowest state in its own cell, so a boundary that binds the mover can have a higher one than the crystal and still carry more. A migration barrier leaves out the cost of forming the defect. Antisites weren't sought beside a guest, while one of the host's own defects stands for any small group that was found with that atom less or more. Too few measurements could be compared to pass or fail our migration barriers in conducting compounds. The mean error of r²SCAN was 1.56 eV for 3 loosely measured activation energies of guests in films of TiN (205% of their size, with all of ours too high). Such measurements disagree widely, and a film may have open gaps between its grains."], "members": [{"member": "(101)[010] symmetric tilt boundary", "note": "At the boundary its lowest form is Al on Cu and an empty site of Cu, which in r²SCAN is 0.81 eV under the lowest listed one with no antisite. In the perfect crystal its lowest form is Al on Cu and an empty site of Cu. For Cl in place of Cu, with one Cu vacancy, at the boundary: its lowest form has an atom on another element's site, and might come apart. Such forms weren't sought systematically, so other cells may have one that was missed. In r²SCAN, at the relaxations' settings, it lies 0.80 eV under the lowest relaxed form with none, from which its barriers would be that much lower. The relaxed hops of its routes don't pass that form, so its barriers assume equilibrium between the forms, and leaving it may take more. For Cl in place of Cu, with one Cu vacancy, at the boundary: its route along [010] passes a form with an atom on another element's site, and such routes weren't sought systematically. For Cl in place of Cu, with one Cu vacancy, in the perfect crystal: its lowest form has an atom on another element's site, and might come apart. Such forms weren't sought systematically, so other cells may have one that was missed. The relaxed hops of its routes don't pass that form, so its barriers assume equilibrium between the forms, and leaving it may take more. For Cl in place of Cu, with one Cu vacancy, in the perfect crystal: its route in any direction passes a form with an atom on another element's site, and such routes weren't sought systematically. At the boundary a lone Cu vacancy's lowest route passes through antisites in r²SCAN. Those weren't sought systematically beside the guest, so the guest's barrier may be too high, and its values don't compare with that vacancy's.", "r²SCAN": 1.09, "PBEsol": 1.1, "RPBE": 0.96}, {"member": "(112)[1-10] symmetric tilt boundary", "note": "In the perfect crystal its lowest form is Al on Cu and an empty site of Cu. For Cl in place of Cu, with one Cu vacancy, at the boundary: its route along [1-10] passes a form with an atom on another element's site, and such routes weren't sought systematically. For Cl in place of Cu, with one Cu vacancy, in the perfect crystal: its lowest form has an atom on another element's site, and might come apart. Such forms weren't sought systematically, so other cells may have one that was missed. The relaxed hops of its routes don't pass that form, so its barriers assume equilibrium between the forms, and leaving it may take more. For Cl in place of Cu, with one Cu vacancy, in the perfect crystal: its route in any direction passes a form with an atom on another element's site, and such routes weren't sought systematically. At the boundary a lone Cu vacancy's lowest route passes through antisites in r²SCAN. Those weren't sought systematically beside the guest, so the guest's barrier may be too high, and its values don't compare with that vacancy's.", "r²SCAN": 1.18, "PBEsol": 1.18, "RPBE": 1.04}, {"member": "Σ5 (310)[001] symmetric tilt boundary", "note": "In the perfect crystal its lowest form is Al on Cu and an empty site of Cu. For Cl in place of Cu, with one Cu vacancy, in the perfect crystal: its lowest form has an atom on another element's site, and might come apart. Such forms weren't sought systematically, so other cells may have one that was missed. The relaxed hops of its routes don't pass that form, so its barriers assume equilibrium between the forms, and leaving it may take more. For Cl in place of Cu, with one Cu vacancy, in the perfect crystal: its route in any direction passes a form with an atom on another element's site, and such routes weren't sought systematically. At the boundary a lone Cu vacancy's lowest route passes through antisites in r²SCAN. Those weren't sought systematically beside the guest, so the guest's barrier may be too high, and its values don't compare with that vacancy's.", "r²SCAN": 0.28, "PBEsol": 0.21, "RPBE": 0.21}, {"member": "(211) twin boundary", "note": "At the boundary its lowest form is Al on Cu and an empty site of Cu, which in r²SCAN is 1.59 eV under the lowest listed one with no antisite. In the perfect crystal its lowest form is Al on Cu and an empty site of Cu. For Cl in place of Cu, with one Cu vacancy, at the boundary: its lowest form has an atom on another element's site, and might come apart. Such forms weren't sought systematically, so other cells may have one that was missed. In r²SCAN, at the relaxations' settings, it lies 0.32 eV under the lowest relaxed form with none, from which its barriers would be that much lower. For Cl in place of Cu, with one Cu vacancy, at the boundary: its route along [01-1] passes a form with an atom on another element's site, and such routes weren't sought systematically. For Cl in place of Cu, with one Cu vacancy, at the boundary: its highest hop along [01-1] moves 5 atoms at once, by 8.8 Å in all, in a cell only 8.4 Å wide, so its barrier may depend on that width. For Cl in place of Cu, with one Cu vacancy, in the perfect crystal: its lowest form has an atom on another element's site, and might come apart. Such forms weren't sought systematically, so other cells may have one that was missed. The relaxed hops of its routes don't pass that form, so its barriers assume equilibrium between the forms, and leaving it may take more. For Cl in place of Cu, with one Cu vacancy, in the perfect crystal: its route in any direction passes a form with an atom on another element's site, and such routes weren't sought systematically. At the boundary a lone Cu vacancy's lowest route passes through antisites in r²SCAN. Those weren't sought systematically beside the guest, so the guest's barrier may be too high, and its values don't compare with that vacancy's.", "r²SCAN": 0.34, "PBEsol": 0.37, "RPBE": 0.28}], "agreement": {"margin": 0.05, "all methods": {"on_each_member's_sign": {"agree": 4, "disagree": 0}, "on_each_pair's_order": {"agree": 6, "disagree": 0}}, "PBEsol against r²SCAN": {"on_each_member's_sign": {"agree": 4, "disagree": 0}, "on_each_pair's_order": {"agree": 6, "disagree": 0}, "mean_difference": -0.0075, "mean_absolute_difference_as_percent_of_the_mean_size": 3.8, "mean_absolute_difference_in_changes_between_members_as_percent_of_their_mean_size": 9.0}, "RPBE against r²SCAN": {"on_each_member's_sign": {"agree": 4, "disagree": 0}, "on_each_pair's_order": {"agree": 6, "disagree": 0}, "mean_difference": -0.1, "mean_absolute_difference_as_percent_of_the_mean_size": 13.8, "mean_absolute_difference_in_changes_between_members_as_percent_of_their_mean_size": 8.7}}}, {"quantity": "activation energy of that mover's dilute flux in the easiest direction less the perfect crystal's, in eV (with the segregation energy counted)", "methods_and_checks": ["r²SCAN forms and saddles in the DFT code, from a learned potential's search, with the other methods as single points on those structures, scaled to their own lattices. They're at 0 K, with one defect in a small periodic cell. Each migration barrier counts from the lowest state in its own cell, so a boundary that binds the mover can have a higher one than the crystal and still carry more. A migration barrier leaves out the cost of forming the defect. Antisites weren't sought beside a guest, while one of the host's own defects stands for any small group that was found with that atom less or more. Too few measurements could be compared to pass or fail our migration barriers in conducting compounds. The mean error of r²SCAN was 1.56 eV for 3 loosely measured activation energies of guests in films of TiN (205% of their size, with all of ours too high). Such measurements disagree widely, and a film may have open gaps between its grains. "], "members": [{"member": "(101)[010] symmetric tilt boundary", "note": "At the boundary its lowest form is Al on Cu and an empty site of Cu, which in r²SCAN is 0.81 eV under the lowest listed one with no antisite. In the perfect crystal its lowest form is Al on Cu and an empty site of Cu. For Cl in place of Cu, with one Cu vacancy, at the boundary: its lowest form has an atom on another element's site, and might come apart. Such forms weren't sought systematically, so other cells may have one that was missed. In r²SCAN, at the relaxations' settings, it lies 0.80 eV under the lowest relaxed form with none, from which its barriers would be that much lower. The relaxed hops of its routes don't pass that form, so its barriers assume equilibrium between the forms, and leaving it may take more. For Cl in place of Cu, with one Cu vacancy, at the boundary: its route along [010] passes a form with an atom on another element's site, and such routes weren't sought systematically. For Cl in place of Cu, with one Cu vacancy, in the perfect crystal: its lowest form has an atom on another element's site, and might come apart. Such forms weren't sought systematically, so other cells may have one that was missed. The relaxed hops of its routes don't pass that form, so its barriers assume equilibrium between the forms, and leaving it may take more. For Cl in place of Cu, with one Cu vacancy, in the perfect crystal: its route in any direction passes a form with an atom on another element's site, and such routes weren't sought systematically. At the boundary a lone Cu vacancy's lowest route passes through antisites in r²SCAN. Those weren't sought systematically beside the guest, so the guest's barrier may be too high, and its values don't compare with that vacancy's.", "r²SCAN": -0.37, "PBEsol": -0.06, "RPBE": -0.22}, {"member": "(112)[1-10] symmetric tilt boundary", "note": "In the perfect crystal its lowest form is Al on Cu and an empty site of Cu. For Cl in place of Cu, with one Cu vacancy, at the boundary: its route along [1-10] passes a form with an atom on another element's site, and such routes weren't sought systematically. For Cl in place of Cu, with one Cu vacancy, in the perfect crystal: its lowest form has an atom on another element's site, and might come apart. Such forms weren't sought systematically, so other cells may have one that was missed. The relaxed hops of its routes don't pass that form, so its barriers assume equilibrium between the forms, and leaving it may take more. For Cl in place of Cu, with one Cu vacancy, in the perfect crystal: its route in any direction passes a form with an atom on another element's site, and such routes weren't sought systematically. At the boundary a lone Cu vacancy's lowest route passes through antisites in r²SCAN. Those weren't sought systematically beside the guest, so the guest's barrier may be too high, and its values don't compare with that vacancy's.", "r²SCAN": -0.14, "PBEsol": -0.19, "RPBE": -0.17}, {"member": "Σ5 (310)[001] symmetric tilt boundary", "note": "In the perfect crystal its lowest form is Al on Cu and an empty site of Cu. For Cl in place of Cu, with one Cu vacancy, in the perfect crystal: its lowest form has an atom on another element's site, and might come apart. Such forms weren't sought systematically, so other cells may have one that was missed. The relaxed hops of its routes don't pass that form, so its barriers assume equilibrium between the forms, and leaving it may take more. For Cl in place of Cu, with one Cu vacancy, in the perfect crystal: its route in any direction passes a form with an atom on another element's site, and such routes weren't sought systematically. At the boundary a lone Cu vacancy's lowest route passes through antisites in r²SCAN. Those weren't sought systematically beside the guest, so the guest's barrier may be too high, and its values don't compare with that vacancy's.", "r²SCAN": -0.58, "PBEsol": -0.81, "RPBE": -0.59}, {"member": "(211) twin boundary", "note": "At the boundary its lowest form is Al on Cu and an empty site of Cu, which in r²SCAN is 1.59 eV under the lowest listed one with no antisite. In the perfect crystal its lowest form is Al on Cu and an empty site of Cu. For Cl in place of Cu, with one Cu vacancy, at the boundary: its lowest form has an atom on another element's site, and might come apart. Such forms weren't sought systematically, so other cells may have one that was missed. In r²SCAN, at the relaxations' settings, it lies 0.32 eV under the lowest relaxed form with none, from which its barriers would be that much lower. For Cl in place of Cu, with one Cu vacancy, at the boundary: its route along [01-1] passes a form with an atom on another element's site, and such routes weren't sought systematically. For Cl in place of Cu, with one Cu vacancy, at the boundary: its highest hop along [01-1] moves 5 atoms at once, by 8.8 Å in all, in a cell only 8.4 Å wide, so its barrier may depend on that width. For Cl in place of Cu, with one Cu vacancy, in the perfect crystal: its lowest form has an atom on another element's site, and might come apart. Such forms weren't sought systematically, so other cells may have one that was missed. The relaxed hops of its routes don't pass that form, so its barriers assume equilibrium between the forms, and leaving it may take more. For Cl in place of Cu, with one Cu vacancy, in the perfect crystal: its route in any direction passes a form with an atom on another element's site, and such routes weren't sought systematically. At the boundary a lone Cu vacancy's lowest route passes through antisites in r²SCAN. Those weren't sought systematically beside the guest, so the guest's barrier may be too high, and its values don't compare with that vacancy's.", "r²SCAN": -0.77, "PBEsol": -0.74, "RPBE": -0.7}], "agreement": {"margin": 0.05, "all methods": {"on_each_member's_sign": {"agree": 4, "disagree": 0}, "on_each_pair's_order": {"agree": 4, "disagree": 2}}, "PBEsol against r²SCAN": {"on_each_member's_sign": {"agree": 4, "disagree": 0}, "on_each_pair's_order": {"agree": 4, "disagree": 2}, "mean_difference": 0.015, "mean_absolute_difference_as_percent_of_the_mean_size": 33.3, "mean_absolute_difference_in_changes_between_members_as_percent_of_their_mean_size": 81.0}, "RPBE against r²SCAN": {"on_each_member's_sign": {"agree": 4, "disagree": 0}, "on_each_pair's_order": {"agree": 5, "disagree": 0, "too_close_to_tell": 1}, "mean_difference": 0.045, "mean_absolute_difference_as_percent_of_the_mean_size": 14.0, "mean_absolute_difference_in_changes_between_members_as_percent_of_their_mean_size": 29.5}}}]}